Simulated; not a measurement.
{"capacitor": "A film of polar (Pca2₁) ZrO₂ (111), 6 cation planes thick, at the polar bulk's lattice, between Ru(0001) electrodes, polarised upwards, with one O vacancy just under cation plane 3 (by its place in the cubic fluorite), on a site that is fourfold in the bulk", "model": "It's a periodic stack at 0 K, which starts as one domain with abrupt, coherent interfaces, though the search may move their outermost anions. One slab of the electrode joins the film's top to the next image's bottom, which shorts the capacitor. The cell's area is 45.7 Å², each plane has 4 of the film's cations, and the electrodes are strained onto it. Unless a change is named, the film starts stoichiometric, with each face ending in a whole plane of O, one for each outermost cation. Its polar axis is at about 55° to its normal. Polarisation is counted from the cubic fluorite's, with every O kept between its two planes of cations.", "method": "Plane-wave PAW DFT in VASP 6.6.1 at 520 eV, with 4 irreducible k-points, Gaussian smearing of 0.15 eV and no spin. For each face the learned potential PET-MAD proposed structures, from a basin-hopping search of the registry and the outermost atoms' places, at one orientation of the electrode. Where it found several low ones, they were ranked by three DFT steps each, in a film of 4 cation planes whose middle was held as in the bulk. The whole stack's atoms and its third cell vector were then relaxed in r²SCAN+rVV10, with PET-MAD proposing the steps. Every other method is a single point on that structure. In that relaxed stack PET-MAD tried 2 anions to take. After three DFT steps its best starts had 0.01 eV, 0.00 eV and 0.00 eV (from the unrelaxed site) over the one that was relaxed in r²SCAN+rVV10, as a neutral cell. The defect repeats every 46 Å² (2.2×10¹⁴ cm⁻²), with its nearest image 7.2 Å away. A defect can trade electrons with the electrodes, and a charged one is then a sheet of charge, which can cost more than a dilute one would. The O goes to O₂ at 0 K, with no zero-point energy or correction of the molecule's binding. Where atoms took each other's sites, the defect is given where it ended. The emptied site is carried with the cation planes beside it. The bands' shifts are those of the electrostatic potential at the cations. A barrier is the distance from the Fermi level to the film's band edge, extrapolated to its outermost cations along the straight line of the electrostatic potential at its middle's atoms, whose slope is the field. In a polar (001) fluorite that line is fitted with a tail from each face, which falls to 31% a plane, so its field is the one that the middle would have without the faces' distortions. r²SCAN+rVV10's edges are those of a crystal that repeats the film's middle, on a Γ-centred mesh and without spin–orbit coupling. A layer's offset is null where it lacks a fifth or more of the bulk's anions.", "known_errors": "These energies have no measured values to be checked against. Faces of nearly the same energy can have very different barriers, and the search can miss a lower one. Between HfO₂, Hf₀.₅Zr₀.₅O₂ and ZrO₂ on one electrode, beyond the usual shift between those films, 30% of the barriers differed by over 0.25 eV (14% of their mean), and the worst by 2.5 eV, which can reverse the change on switching. So such a difference may come from the face that was found, and not from the film or electrode.", "numerical_checks": "The relaxation took 6 DFT points, and left a largest force of 0.027 eV/Å. A single point with spin ended with moments of up to 0.04 µB, on Zr, and an energy 0.015 eV a cell lower.", "the_film's_bulk": {"lattice": "stress-free", "atoms_in_its_cell": 12, "that_cell's_r²SCAN+rVV10_edges_A": [5.269, 5.059, 5.081], "angles_deg": [90.0, 90.0, 90.0], "gaps_eV": {"r²SCAN+rVV10": 4.39, "PBEsol": 3.83, "LDA": 3.79, "RPBE": 3.93, "TASK": 5.1, "HSE06": 5.53}, "the_polar_phase's_r²SCAN+rVV10_polarisation_across_the_film_uC_per_cm2": 31.7, "its_PBEsol_optical_permittivity": 5.53}, "the_electrodes": {"crystal": "hcp Ru", "face": "Ru(0001)", "r²SCAN+rVV10_bulk_a_b_c_A": [2.699, 2.699, 4.255], "principal_strains_to_fit_the_film_percent": [3.1, 0.4], "atomic_planes": 6, "atoms_in_its_first_plane": {"Ru": 7}}, "energy_to_make_it_eV": {"r²SCAN+rVV10": 6.39, "PBEsol": 5.88, "LDA": 6.39, "RPBE": 5.31, "the_methods_agree_in_sign": "yes", "PBEsol_on_a_finer_k-mesh": 5.88, "r²SCAN+rVV10_with_spin": 6.37}, "without_the_defect": {"outcome": "It stays polar, with 112% of the bulk's polarisation across its middle.", "r²SCAN+rVV10_barriers_at_the_bottom_and_top_eV": {"for_electrons": [1.63, 1.86], "for_holes": [2.75, 2.52]}, "r²SCAN+rVV10_upward_field_MV_per_cm": 1.5}, "r²SCAN+rVV10_surroundings": {"the_emptied_site": {"height_above_the_bottom_cation_plane_A": 5.14, "its_nearest_atoms_before_A": "Zr 2.13; Zr 2.15; Zr 2.23; Zr 2.25; O 2.53; O 2.54; O 2.55; O 2.66", "and_after_A": "Zr 2.12; Zr 2.17; Zr 2.26; Zr 2.29; O 2.41; O 2.44; O 2.50; O 2.62"}, "electrons_that_the_electrode's_own_atoms_gain_at_the_bottom_and_top_by_Bader": [0.05, 0.04], "cation_planes_from_the_bottom": {"height_A": [0.0, 2.98, 5.95, 8.9, 11.86, 14.8], "cations'_offset_above_their_layer's_anions_A": [0.15, 0.16, 0.21, 0.2, 0.2, 0.25], "that_offset_in_the_bulk_A": [0.17, 0.17, 0.17, 0.17, 0.17, 0.17], "states_at_the_Fermi_level_per_eV_and_cation": [0.09, 0.074, 0.27, 0.0077, 0.006, 0.11], "cations'_mean_Bader_charge_e": [2.57, 2.64, 2.45, 2.68, 2.68, 2.51], "that_offset_without_the_defect_A": [0.17, 0.19, 0.18, 0.19, 0.18, 0.23], "the_defect's_shift_of_the_bands_against_the_Fermi_level_eV": [-0.04, -0.06, 0.06, -0.11, -0.06, -0.01]}}, "r²SCAN+rVV10_structure": {"formula": "O47Zr24Ru42", "cell_A": [[-3.504, 6.256, 0.0], [-7.305, 0.0, 0.0], [1.711, 1.504, 30.849]], "only_these_atoms_are_printed": "those within 4.5 Å of the defect", "the_emptied_site_x_y_z_A": [-6.85, 2.12, 5.14], "atoms_x_y_z_A": "O -6.93 2.92 0.99; O -0.66 0.38 1.75; O -4.60 3.75 1.97; O -1.85 3.19 2.30; Zr -3.56 2.04 2.82; Zr -7.30 2.08 2.89; O -5.51 1.15 2.93; Zr -8.67 5.25 3.08; Zr -5.16 5.33 3.15; O -6.95 4.03 3.61; O -1.67 1.22 3.89; O -3.20 5.08 3.93; O -4.13 2.58 4.69; O -8.06 5.88 4.99; O -5.34 5.36 5.28; O -8.98 3.31 5.71; Zr -7.03 4.16 5.84; Zr -3.50 4.26 5.89; Zr -1.42 1.19 5.99; Zr -5.17 1.25 6.08; O -6.96 0.08 6.42; O -5.25 3.35 6.81; O -3.23 1.06 6.91; O -7.64 4.72 7.69; O -8.10 1.80 7.95; O -5.37 1.25 8.23; Zr -7.06 0.09 8.76; Zr -4.92 3.35 8.93"}, "run_times": ["r²SCAN+rVV10 relaxation of the film's bulk crystal in VASP (12 atoms): 715 s on 32 vCPUs (AMD EPYC).", "r²SCAN+rVV10, PBEsol, LDA, RPBE, TASK band edges of the film's bulk crystal in VASP (12 atoms): 106 s on 32 vCPUs (AMD EPYC).", "HSE06 band edges of the film's bulk crystal in VASP (12 atoms): 2,530 s on 32 vCPUs (AMD EPYC).", "r²SCAN+rVV10 Berry phases and PBEsol optical permittivity of the film's bulk crystal in VASP (12 atoms): 964 s on 32 vCPUs (AMD EPYC).", "r²SCAN+rVV10 relaxation of an electrode's bulk crystal in VASP (2 atoms): 217 s on 16 vCPUs (AMD EPYC).", "r²SCAN+rVV10 relaxation and single points of a molecule in VASP (2 atoms): 313 s on 16 vCPUs (AMD EPYC).", "search for an interface's structure with the learned potential PET-MAD, 2 runs (78 atoms): 400 to 442 s each on 32 vCPUs (AMD EPYC).", "first relaxation of a capacitor with the learned potential PET-MAD, 5 runs (90 to 114 atoms): 13 to 20 s each on 8 vCPUs (AMD EPYC, Intel Xeon).", "r²SCAN+rVV10 relaxation of a capacitor in VASP, with steps from PET-MAD, 9 runs (90 to 114 atoms): 1,600 to 3,109 s each on 32 vCPUs (AMD EPYC, Intel Xeon).", "search for a defect's site with the learned potential PET-MAD (114 atoms): 102 s on 32 vCPUs (AMD EPYC).", "r²SCAN+rVV10 single point of a capacitor in VASP, with Bader charges by critic2, 2 runs (113 to 114 atoms): 679 to 1,183 s each on 32 vCPUs (AMD EPYC).", "PBEsol, LDA, RPBE single points of a capacitor in VASP, 2 runs (113 to 114 atoms): 932 to 1,164 s each on 32 vCPUs (AMD EPYC).", "PBEsol single point of a capacitor in VASP, 2 runs (113 to 114 atoms): 701 to 878 s each on 32 vCPUs (AMD EPYC, Intel Xeon).", "r²SCAN+rVV10 single point of a capacitor with spin in VASP, 2 runs (113 to 114 atoms): 1,905 to 2,328 s each on 32 vCPUs (AMD EPYC).", "TASK single point of a capacitor in VASP (114 atoms): 1,017 s on 32 vCPUs (AMD EPYC).", "r²SCAN+rVV10 band edges and Berry phase of a crystal that repeats the film's middle in VASP (12 atoms): 120 s on 32 vCPUs (AMD EPYC)."]}